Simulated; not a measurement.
{"series": "Reactions of Ru(tmm)(CO)2 at models of a dielectric's sites", "what_changes": "the site", "about": "These values are gathered from the members' own records, and the series may have further members that aren't given here. A pair of members is compared in the methods that have both. The methods disagree on it if two put it in opposite orders, each by more than any stated margin, and it's otherwise too close to tell if one is within that margin. Signs are counted likewise. A percentage is null where the mean size is within the margin. Agreement between methods doesn't show that they're right.", "quantities": [{"quantity": "the reaction's enthalpy at 298 K, in kJ/mol", "methods_and_checks": ["Single points in def2-TZVPD in PySCF, on ωB97X-D3(BJ) structures (or in a few cases ωB97X-V's) that the learned potential OrbMol-v2 proposed, with harmonic thermal terms. Each is one reaction of free molecules in the gas, which was listed by rule, and the pair may react faster in another way. Against measurements on small molecules, ωB97M-V missed three of our five marks. Its reaction enthalpies are off by 7 kJ/mol on average (8%) in 27 cases with no transition metal, which passed, and by 20 (24%) in 14 with one, which missed. Its 16 rates of abstraction are off threefold on average, which passed. Its 12 other rates are off twentyfold, and their changes between like cases by 106%, which missed. The worst are its only two of transition metals: Ti(NMe2)4 with NH3 is ten million times too slow, for no known reason, and Fe(CO)4 with H2, which changes spin, 20,000 times too fast. Its 20 activation energies are off by 7 kJ/mol (42%), which missed. In that order CCSD(T), which lacks that Ti case, is off by 6%, 16%, elevenfold, eightfold and 21%. Four more cases have no calculated rate. Nearly all the rates are of silanes and germanes, and none is of Mo, W, Ru, Rh or Ir, nor of an exchange between centres, a silylation, an addition to an oxo or a transfer of O. The second reactant is a small molecule that stands for one site of a surface, and its other groups only cap the bonds that would go on into the solid. It's free in the gas, so it lacks the solid's stiffness, crowding and neighbouring sites, and a cap that bends round and binds can set a value or a trend. Each molecule is taken as a monomer, though some dimerise, as many of Al's do. No site's model was checked against a measurement on a surface. So a small difference between two sites may be chance."], "members": [{"member": "a hydride (silica, as SiH(OSiH3)3), at its H–Si(OSiH3)3: Ru(tmm)(CO)2 + SiH(OSiH3)3 → RuH(Si(OSiH3)3)(tmm)(CO)2 (tmm is trimethylenemethane, C4H6)", "note": "Ru(tmm)(CO)2 is a fragment of the precursor Ru(tmm)(CO)3, and the cost of making it is left out. Its own record has doubts.", "ωB97M-V": -129.3, "PW6B95-D3(BJ)": -115.0, "PBE0-D3(BJ)": -129.4, "r²SCAN-D4": -123.5}, {"member": "a hydroperoxide (silica, as Si(OOH)(OSiH3)3), at its H–OOSi(OSiH3)3: Ru(tmm)(CO)2 + Si(OOH)(OSiH3)3 → RuH(OOSi(OSiH3)3)(tmm)(CO)2 (tmm is trimethylenemethane, C4H6)", "note": "Ru(tmm)(CO)2 is a fragment of the precursor Ru(tmm)(CO)3, and the cost of making it is left out. The pair has a bound form at -140 kJ/mol in ωB97M-V, far under both the free reactants and the products. Unless only a cap holds that, the molecule may stay on the site instead, or react in another way. Its own record has other doubts.", "ωB97M-V": 13.7, "PW6B95-D3(BJ)": 17.3, "PBE0-D3(BJ)": 14.2, "r²SCAN-D4": -9.8}, {"member": "a methyl (a low-k SiOCH, as Si(CH3)(OSiH3)3), at its Si–CH3: Ru(tmm)(CO)2 + Si(CH3)(OSiH3)3 → Ru(Si(OSiH3)3)(CH3)(tmm)(CO)2 (tmm is trimethylenemethane, C4H6)", "note": "Ru(tmm)(CO)2 is a fragment of the precursor Ru(tmm)(CO)3, and the cost of making it is left out. The pair has a bound form at -133 kJ/mol in ωB97M-V, far under both the free reactants and the products. Unless only a cap holds that, the molecule may stay on the site instead, or react in another way. Its own record has other doubts.", "ωB97M-V": -13.5, "PW6B95-D3(BJ)": -4.1, "PBE0-D3(BJ)": -14.5, "r²SCAN-D4": -12.4}, {"member": "a pair of neighbouring silanols (silica, as HOSiH2OSiH2OH), at its H–OSiH2OSiH2OH: Ru(tmm)(CO)2 + HOSiH2OSiH2OH → RuH(OSiH2OSiH2OH)(tmm)(CO)2 (tmm is trimethylenemethane, C4H6)", "note": "Ru(tmm)(CO)2 is a fragment of the precursor Ru(tmm)(CO)3, and the cost of making it is left out. The pair has a bound form at -129 kJ/mol in ωB97M-V, far under both the free reactants and the products. Unless only a cap holds that, the molecule may stay on the site instead, or react in another way. In the product the new H bridges the metal and a ligand's carbon (C–H 1.50 Å, order 0.31), so it's no plain hydride. Its own record has other doubts.", "ωB97M-V": 41.8, "PW6B95-D3(BJ)": 45.5, "PBE0-D3(BJ)": 38.0, "r²SCAN-D4": 19.8}, {"member": "a phenolic hydroxyl (an oxidised carbon mask, or a resist, as C6H5OH), at its H–OC6H5: Ru(tmm)(CO)2 + C6H5OH → RuH(OC6H5)(tmm)(CO)2 (tmm is trimethylenemethane, C4H6)", "note": "Ru(tmm)(CO)2 is a fragment of the precursor Ru(tmm)(CO)3, and the cost of making it is left out. In the product the new H bridges the metal and a ligand's carbon (C–H 1.52 Å, order 0.32), so it's no plain hydride. Its own record has other doubts.", "ωB97M-V": 56.1, "PW6B95-D3(BJ)": 58.8, "PBE0-D3(BJ)": 50.0, "r²SCAN-D4": 29.5}, {"member": "a silanol beside a fluoride (silica, as SiF(OH)(OSiH3)2), at its H–OSiF(OSiH3)2: Ru(tmm)(CO)2 + SiF(OH)(OSiH3)2 → RuH(OSiF(OSiH3)2)(tmm)(CO)2 (tmm is trimethylenemethane, C4H6)", "note": "Ru(tmm)(CO)2 is a fragment of the precursor Ru(tmm)(CO)3, and the cost of making it is left out. The pair has a bound form at -128 kJ/mol in ωB97M-V, far under both the free reactants and the products. Unless only a cap holds that, the molecule may stay on the site instead, or react in another way. In the product the new H bridges the metal and a ligand's carbon (C–H 1.48 Å, order 0.35), so it's no plain hydride. Its own record has other doubts.", "ωB97M-V": 37.5, "PW6B95-D3(BJ)": 40.4, "PBE0-D3(BJ)": 35.5, "r²SCAN-D4": 19.7}, {"member": "a silanol beside a methyl (a low-k SiOCH, as Si(OH)(CH3)(OSiH3)2), at its H–OSi(CH3)(OSiH3)2: Ru(tmm)(CO)2 + Si(OH)(CH3)(OSiH3)2 → RuH(OSi(CH3)(OSiH3)2)(tmm)(CO)2 (tmm is trimethylenemethane, C4H6)", "note": "Ru(tmm)(CO)2 is a fragment of the precursor Ru(tmm)(CO)3, and the cost of making it is left out. The pair has a bound form at -129 kJ/mol in ωB97M-V, far under both the free reactants and the products. Unless only a cap holds that, the molecule may stay on the site instead, or react in another way. In the product the new H bridges the metal and a ligand's carbon (C–H 1.49 Å, order 0.35), so it's no plain hydride. Its own record has other doubts.", "ωB97M-V": 45.3, "PW6B95-D3(BJ)": 46.3, "PBE0-D3(BJ)": 41.4, "r²SCAN-D4": 23.3}, {"member": "a silanol on nitride (silicon nitride, as Si(OH)(NH2)3), at its H–OSi(NH2)3: Ru(tmm)(CO)2 + Si(OH)(NH2)3 → RuH(OSi(NH2)3)(tmm)(CO)2 (tmm is trimethylenemethane, C4H6)", "note": "Ru(tmm)(CO)2 is a fragment of the precursor Ru(tmm)(CO)3, and the cost of making it is left out. The pair has a bound form at -129 kJ/mol in ωB97M-V, far under both the free reactants and the products. Unless only a cap holds that, the molecule may stay on the site instead, or react in another way. In the product the new H bridges the metal and a ligand's carbon (C–H 1.46 Å, order 0.39), so it's no plain hydride. Its own record has other doubts.", "ωB97M-V": 65.9, "PW6B95-D3(BJ)": 68.3, "PBE0-D3(BJ)": 60.3, "r²SCAN-D4": 39.2}, {"member": "an amino group on oxide (silicon oxynitride, as Si(NH2)(OSiH3)3), at its H–NHSi(OSiH3)3: Ru(tmm)(CO)2 + Si(NH2)(OSiH3)3 → RuH(NHSi(OSiH3)3)(tmm)(CO)2 (tmm is trimethylenemethane, C4H6)", "note": "Ru(tmm)(CO)2 is a fragment of the precursor Ru(tmm)(CO)3, and the cost of making it is left out. The pair has a bound form at -119 kJ/mol in ωB97M-V, far under both the free reactants and the products. Unless only a cap holds that, the molecule may stay on the site instead, or react in another way. Its own record has other doubts.", "ωB97M-V": 63.0, "PW6B95-D3(BJ)": 66.7, "PBE0-D3(BJ)": 57.4, "r²SCAN-D4": 45.7}, {"member": "an imide bridge (silicon nitride, as SiH3NHSiH3), at its H–N(SiH3)2: Ru(tmm)(CO)2 + SiH3NHSiH3 → RuH(N(SiH3)2)(tmm)(CO)2 (tmm is trimethylenemethane, C4H6)", "note": "Ru(tmm)(CO)2 is a fragment of the precursor Ru(tmm)(CO)3, and the cost of making it is left out. The pair has a bound form at -122 kJ/mol in ωB97M-V, far under both the free reactants and the products. Unless only a cap holds that, the molecule may stay on the site instead, or react in another way. In the product the new H bridges the metal and a ligand's carbon (C–H 1.53 Å, order 0.31), so it's no plain hydride. Its own record has other doubts.", "ωB97M-V": 61.1, "PW6B95-D3(BJ)": 63.7, "PBE0-D3(BJ)": 53.2, "r²SCAN-D4": 43.0}, {"member": "an oxygen vacancy, which is an Si–Si bond (silica, as Si(OH)3(Si(OH)3)), at its Si–Si(OH)3: Ru(tmm)(CO)2 + Si(OH)3(Si(OH)3) → Ru(Si(OH)3)2(tmm)(CO)2 (tmm is trimethylenemethane, C4H6)", "note": "Ru(tmm)(CO)2 is a fragment of the precursor Ru(tmm)(CO)3, and the cost of making it is left out. Its own record has doubts.", "ωB97M-V": -189.1, "PW6B95-D3(BJ)": -166.7, "PBE0-D3(BJ)": -176.4, "r²SCAN-D4": -172.2}], "agreement": {"margin": 4.0, "all methods": {"on_each_member's_sign": {"agree": 10, "disagree": 1}, "on_each_pair's_order": {"agree": 47, "disagree": 0, "too_close_to_tell": 8}}, "PW6B95-D3(BJ) against ωB97M-V": {"on_each_member's_sign": {"agree": 11, "disagree": 0}, "on_each_pair's_order": {"agree": 52, "disagree": 0, "too_close_to_tell": 3}, "mean_difference": 6.25, "mean_absolute_difference_as_percent_of_the_mean_size": 9.6, "mean_absolute_difference_in_changes_between_members_as_percent_of_their_mean_size": 7.5}, "PBE0-D3(BJ) against ωB97M-V": {"on_each_member's_sign": {"agree": 11, "disagree": 0}, "on_each_pair's_order": {"agree": 50, "disagree": 0, "too_close_to_tell": 5}, "mean_difference": -2.07, "mean_absolute_difference_as_percent_of_the_mean_size": 6.9, "mean_absolute_difference_in_changes_between_members_as_percent_of_their_mean_size": 6.7}, "r²SCAN-D4 against ωB97M-V": {"on_each_member's_sign": {"agree": 10, "disagree": 1}, "on_each_pair's_order": {"agree": 48, "disagree": 0, "too_close_to_tell": 7}, "mean_difference": -13.7, "mean_absolute_difference_as_percent_of_the_mean_size": 27.6, "mean_absolute_difference_in_changes_between_members_as_percent_of_their_mean_size": 18.4}}}, {"quantity": "the enthalpy of the fastest path's highest saddle over the free reactants at 298 K, in kJ/mol", "methods_and_checks": ["Single points in def2-TZVPD in PySCF, on ωB97X-D3(BJ) structures (or in a few cases ωB97X-V's) that the learned potential OrbMol-v2 proposed, with harmonic thermal terms. Each is one reaction of free molecules in the gas, which was listed by rule, and the pair may react faster in another way. Against measurements on small molecules, ωB97M-V missed three of our five marks. Its reaction enthalpies are off by 7 kJ/mol on average (8%) in 27 cases with no transition metal, which passed, and by 20 (24%) in 14 with one, which missed. Its 16 rates of abstraction are off threefold on average, which passed. Its 12 other rates are off twentyfold, and their changes between like cases by 106%, which missed. The worst are its only two of transition metals: Ti(NMe2)4 with NH3 is ten million times too slow, for no known reason, and Fe(CO)4 with H2, which changes spin, 20,000 times too fast. Its 20 activation energies are off by 7 kJ/mol (42%), which missed. In that order CCSD(T), which lacks that Ti case, is off by 6%, 16%, elevenfold, eightfold and 21%. Four more cases have no calculated rate. Nearly all the rates are of silanes and germanes, and none is of Mo, W, Ru, Rh or Ir, nor of an exchange between centres, a silylation, an addition to an oxo or a transfer of O. The second reactant is a small molecule that stands for one site of a surface, and its other groups only cap the bonds that would go on into the solid. It's free in the gas, so it lacks the solid's stiffness, crowding and neighbouring sites, and a cap that bends round and binds can set a value or a trend. Each molecule is taken as a monomer, though some dimerise, as many of Al's do. No site's model was checked against a measurement on a surface. So a small difference between two sites may be chance."]}]}